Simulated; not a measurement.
{"material": "Cu3Au", "structure_type": "space group Pm-3m", "space_group": "Pm-3m (221)", "method": "Plane-wave PAW DFT, on a perfect, fully ordered crystal. r²SCAN, PBEsol and RPBE each relaxed it at 0 K within its space group, and searched its primitive cell for a lower electronic or magnetic state. Each keeps its own lattice. The main method is r²SCAN, whose lattice and moments any further method takes, with no such search. Spin–orbit coupling is left out unless it's named. The values are thermal means at 295 K over the interpolated bands' Fermi surface, of both spins. ρλ is the resistivity times the mean free path if every state has the same path, and at equal specularity and reflection a lower one usually means that walls and grain boundaries cost less. Its mean is that of the mean conductivity. The ballistic conductance is per area of the named plane. Sheets are counted in the double-zone scheme where the space group sticks bands together. These values have no lab check of their own.", "conventional_cell_by_method": {"r²SCAN": {"a_A": 3.7339}, "PBEsol": {"a_A": 3.7131}, "RPBE": {"a_A": 3.8224}}, "primitive_cell_in_r²SCAN": {"vectors_A": [[3.7339, 0.0, 0.0], [0.0, 3.7339, 0.0], [0.0, 0.0, 3.7339]], "fractional_sites": [["Cu", 0.0, 0.5, 0.5], ["Cu", 0.5, 0.0, 0.5], ["Cu", 0.5, 0.5, 0.0], ["Au", 0.0, 0.0, 0.0]]}, "by_method": {"r²SCAN": {"rho_lambda_1e-16_ohm_m2": 9.21, "ballistic_conductance_1e15_S_m2": {"(001)": 0.783, "(110)": 0.834, "(111)": 0.831, "mean over all planes": 0.814}, "area_of_both_spins_per_A2": 33.2, "mean_speed_1e5_m_s": 10.8, "states_per_eV_and_atom": 0.268}, "PBEsol": {"rho_lambda_1e-16_ohm_m2": 9.5, "ballistic_conductance_1e15_S_m2": {"(001)": 0.761, "(110)": 0.807, "(111)": 0.807, "mean over all planes": 0.79}, "area_of_both_spins_per_A2": 32.2, "mean_speed_1e5_m_s": 10.2, "states_per_eV_and_atom": 0.279}, "RPBE": {"rho_lambda_1e-16_ohm_m2": 9.33, "ballistic_conductance_1e15_S_m2": {"(001)": 0.773, "(110)": 0.825, "(111)": 0.819, "mean over all planes": 0.804}, "area_of_both_spins_per_A2": 32.8, "mean_speed_1e5_m_s": 10.2, "states_per_eV_and_atom": 0.296}, "r²SCAN with spin–orbit coupling": {"rho_lambda_1e-16_ohm_m2": 9.74, "ballistic_conductance_1e15_S_m2": {"(001)": 0.739, "(110)": 0.789, "(111)": 0.787, "mean over all planes": 0.77}, "area_of_both_spins_per_A2": 31.4, "mean_speed_1e5_m_s": 10.3, "states_per_eV_and_atom": 0.271}, "LAK": {"rho_lambda_1e-16_ohm_m2": 8.94, "ballistic_conductance_1e15_S_m2": {"(001)": 0.806, "(110)": 0.861, "(111)": 0.855, "mean over all planes": 0.839}, "area_of_both_spins_per_A2": 34.2, "mean_speed_1e5_m_s": 11.1, "states_per_eV_and_atom": 0.265}, "TASK": {"rho_lambda_1e-16_ohm_m2": 8.83, "ballistic_conductance_1e15_S_m2": {"(001)": 0.816, "(110)": 0.871, "(111)": 0.866, "mean over all planes": 0.849}, "area_of_both_spins_per_A2": 34.6, "mean_speed_1e5_m_s": 11.7, "states_per_eV_and_atom": 0.253}, "HSE06": {"rho_lambda_1e-16_ohm_m2": 9.49, "ballistic_conductance_1e15_S_m2": {"(001)": 0.751, "(110)": 0.81, "(111)": 0.819, "mean over all planes": 0.79}, "area_of_both_spins_per_A2": 32.2, "mean_speed_1e5_m_s": 13.0, "states_per_eV_and_atom": 0.215}}, "mean_rho_lambda": {"range_across_methods_as_percent_of_their_mean": 9.8, "over_copper's_in_the_same_functional": {"r²SCAN": 1.4, "PBEsol": 1.46, "RPBE": 1.35, "r²SCAN with spin–orbit coupling": 1.48, "LAK": 1.36, "TASK": 1.34, "HSE06": 1.44}}, "sheets_in_r²SCAN_at_0_K_with_at_least_1_percent_of_the_area": [{"copies": 1, "form": "closed, around holes", "percent_of_the_area": 48.0, "mean_speed_1e5_m_s": 12.8}, {"copies": 1, "form": "open", "percent_of_the_area": 44.0, "mean_speed_1e5_m_s": 8.81}, {"copies": 1, "form": "closed, around electrons", "percent_of_the_area": 8.0, "mean_speed_1e5_m_s": 9.19}], "percent_of_the_projected_states_within_0.1_eV_of_the_Fermi_level_in_r²SCAN": {"Cu s": 26, "Cu p": 18, "Cu d": 30, "Au s": 12, "Au p": 5, "Au d": 9}, "run_times": ["r²SCAN relaxation of the crystal, with a search for lower electronic states, in the DFT code (4 atoms): 36 s on 32 vCPUs (AMD EPYC).", "PBEsol relaxation of the crystal, with a search for lower electronic states, in the DFT code (4 atoms): 50 s on 32 vCPUs (Intel Xeon).", "RPBE relaxation of the crystal, with a search for lower electronic states, in the DFT code (4 atoms): 25 s on 32 vCPUs (AMD EPYC 9755).", "r²SCAN Fermi surface, in the DFT code (4 atoms): 14 s on 16 vCPUs (AMD EPYC 9755).", "PBEsol Fermi surface, in the DFT code (4 atoms): 6 s on 16 vCPUs (Intel Xeon 6975P-C).", "RPBE Fermi surface, in the DFT code (4 atoms): 7 s on 16 vCPUs (Intel Xeon 6975P-C).", "r²SCAN with spin–orbit coupling Fermi surface, in the DFT code (4 atoms): 20 s on 16 vCPUs (Intel Xeon).", "LAK Fermi surface, in the DFT code (4 atoms): 10 s on 16 vCPUs (Intel Xeon 6975P-C).", "TASK Fermi surface, in the DFT code (4 atoms): 9 s on 16 vCPUs (Intel Xeon 6975P-C).", "HSE06 Fermi surface, in the DFT code (4 atoms): 43 s on 16 vCPUs (Intel Xeon Platinum 8488C)."]}